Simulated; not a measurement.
{"formula": "Sr3GeO", "space_group": "Imma", "property": "Seebeck coefficient against doping and temperature", "of": {"carriers": "holes"}, "method": {"name": "Boltzmann equation at a constant relaxation time, on r²SCAN's bands with spin–orbit coupling and without rVV10", "program": "The DFT code and BoltzTraP2 26.3.1", "known_error": "In our tests on 18 doped crystals with gaps under 1 eV in r²SCAN, it missed 76 measured coefficients by 24 μV/K in the median, and nine in ten by under 100."}, "notes": ["BoltzTraP2 interpolated the bands from 150 k-points that symmetry leaves distinct, and misses further points near the edges by about 4 meV.", "Each mass is that of one parabolic band with as many holes and the same conductivity or Seebeck coefficient. Those are of the holes alone, and count the undoped crystal's own among them.", "The values without an axis are for grains of all orientations side by side.", "While one sign of carrier conducts, the coefficient depends on how the relaxation time changes with energy, and not on its length. The second set of values has scattering in proportion to the density of states, which in doped crystals missed measurements by more, nearly always falling short, and sometimes had the wrong sign.", "Doping only moves the Fermi level in the static crystal's bands, which is crude at 10²¹ per cm³. Phonon drag and polarons are left out, and whether the crystal can be so doped or so heated isn't calculated.", "The remaining notes are on the crystal's structure and ground state.", "A measured crystal that otherwise matches it is reported with a distortion to a lower symmetry, which the calculated one lacks."], "caution": "Some of these results are doubtful; see the notes after them.", "structure": {"cell": {"a": 7.086, "b": 10.046, "c": 7.129}, "sites": [["Sr", "4e", 0, 0.25, 0.061], ["Sr", "8g", 0.25, 0.5316, 0.25], ["Ge", "4e", 0, 0.25, 0.5044], ["O", "4a", 0, 0, 0]], "relaxed_in": "r²SCAN+rVV10", "starting_structure": "a guess, made by putting other elements into another crystal's structure, and relaxing or resizing it with learned potentials"}, "values": {"net_doping_per_cm3": [1e+18, 1e+19, 1e+20, 1e+21], "seebeck_coefficient_microvolt_per_K": {"300 K": [322, 168, 77, 25], "600 K": [373, 284, 140, 52], "900 K": [66, 295, 193, 78]}, "seebeck_coefficient_with_scattering_by_density_of_states_microvolt_per_K": {"300 K": [210, 68, 22, -14], "600 K": [285, 160, 49, -20], "900 K": [62, 187, 84, -14]}, "seebeck_coefficient_by_axis_microvolt_per_K": {"a": {"300 K": [314, 160, 76, 29], "600 K": [355, 278, 139, 59], "900 K": [27, 283, 194, 86]}, "b": {"300 K": [361, 198, 81, 22], "600 K": [400, 306, 147, 48], "900 K": [104, 316, 199, 74]}, "c": {"300 K": [307, 154, 72, 25], "600 K": [367, 270, 134, 50], "900 K": [68, 287, 186, 73]}}, "conductivity_over_relaxation_time_1e18_per_ohm_m_s": {"300 K": [0.13, 1.2, 8.6, 47], "600 K": [0.12, 0.97, 8.0, 45], "900 K": [0.48, 0.91, 7.0, 40]}, "conductivity_over_relaxation_time_by_axis_1e18_per_ohm_m_s": {"a": {"300 K": [0.13, 1.1, 7.8, 43], "600 K": [0.11, 0.9, 7.2, 41], "900 K": [0.47, 0.85, 6.3, 38]}, "b": {"300 K": [0.091, 0.95, 9.2, 51], "600 K": [0.11, 0.91, 8.5, 48], "900 K": [0.45, 0.91, 7.4, 44]}, "c": {"300 K": [0.17, 1.4, 9.0, 46], "600 K": [0.14, 1.1, 8.3, 44], "900 K": [0.5, 0.97, 7.1, 39]}}, "undoped_seebeck_coefficient_microvolt_per_K": {"300 K": -8, "600 K": -1, "900 K": 3}, "undoped_seebeck_coefficient_with_scattering_by_density_of_states_microvolt_per_K": {"300 K": 278, "600 K": 83, "900 K": 20}, "undoped_seebeck_coefficient_by_axis_microvolt_per_K": {"a": {"300 K": -24, "600 K": -44, "900 K": -36}, "b": {"300 K": -146, "600 K": 20, "900 K": 41}, "c": {"300 K": 105, "600 K": 20, "900 K": 6}}, "undoped_conductivity_over_relaxation_time_1e18_per_ohm_m_s": {"300 K": 0.00042, "600 K": 0.065, "900 K": 0.47}, "undoped_conductivity_over_relaxation_time_by_axis_1e18_per_ohm_m_s": {"a": {"300 K": 0.00043, "600 K": 0.066, "900 K": 0.47}, "b": {"300 K": 0.00035, "600 K": 0.058, "900 K": 0.44}, "c": {"300 K": 0.00049, "600 K": 0.071, "900 K": 0.5}}, "undoped_carriers_of_each_sign_per_cm3": {"300 K": 1600000000000000.0, "600 K": 3.2e+17, "900 K": 2.9e+18}, "fermi_level_below_the_valence_band_top_eV": {"300 K": [-0.02, 0.06, 0.19, 0.47], "600 K": [-0.12, 0.0, 0.17, 0.45], "900 K": [-0.17, -0.08, 0.12, 0.42]}, "conductivity_mass_in_electron_masses": {"300 K": [0.21, 0.24, 0.33, 0.6], "600 K": [0.28, 0.29, 0.35, 0.63], "900 K": [0.35, 0.36, 0.41, 0.7]}, "seebeck_mass_in_electron_masses": {"300 K": [0.26, 0.34, 0.57, 0.84], "600 K": [0.42, 0.45, 0.6, 0.88], "900 K": [0.56, 0.57, 0.65, 0.9]}, "highest_power_factor_over_relaxation_time_1e10_W_per_m_K2_s": {"300 K": 5.3, "600 K": 17, "900 K": 30}, "doping_at_that_power_factor_per_cm3": {"300 K": 2e+20, "600 K": 2e+20, "900 K": 3e+20}, "seebeck_coefficient_at_that_power_factor_microvolt_per_K": {"300 K": 65, "600 K": 111, "900 K": 133}, "with_a_coefficient_of_at_least_100_microvolt_per_K": {"highest_power_factor_over_relaxation_time_1e10_W_per_m_K2_s": {"300 K": 4.4}, "doping_at_that_power_factor_per_cm3": {"300 K": 4e+19}, "seebeck_coefficient_at_that_power_factor_microvolt_per_K": {"300 K": 101}}, "gap_of_these_bands_eV": 0.39}, "ground_state": {"method": "r²SCAN+rVV10", "program": "dft", "energy_above_hull_meV_per_atom": 0, "magnetic_order": "none"}, "notes_on_the_results": {"notes": ["The undoped crystal's own electrons and holes change the coefficient by 10 μV/K or more up to 10¹⁸ per cm³ at 600 K and up to 10¹⁹ at 900 K, and the second set's often at heavier doping and lower temperature too. Those values hang on the gap, and on giving electrons and holes the same relaxation time. r²SCAN usually makes a gap too narrow. HSE06 gives these bands a gap of 0.56 eV.", "The bands have a gap of 0.39 eV, against a gap of 0.42 eV without spin–orbit coupling.", "Within 0.3 eV of their top, the valence bands have maxima at Γ (one valley), at Γ (one valley, 0.07 eV lower) and at Γ (one valley, 0.20 eV lower).", "The undoped values hang on the gap, and the coefficient above all on the assumption that electrons and holes have the same relaxation time. At 300 and 600 K the two sets disagree even in its sign, so the bands alone don't settle it. At 300 K they hold only for a perfect crystal, since a real one's defects can outnumber so few carriers.", "The highest power factor is sought among the dopings of 10¹⁷ to 10²¹ per cm³ that give the coefficient the carriers' own sign, and leave the Fermi level within 0.5 eV of the gap. At 300 K its coefficient is under 100 μV/K in size, so the carriers' own conduction of heat would leave a poor thermoelectric.", "The remaining notes are on the crystal's structure and ground state.", "In r²SCAN+rVV10, a gap as narrow as this crystal's is often half the real one, or less."]}, "run_times": {"this_property": ["r²SCAN single point, 2 runs (10 atoms): 5 s (48 k-points) and 22 s (144 k-points) on 4 vCPUs.", "r²SCAN single point with band energies (10 atoms, 108 k-points, bands at 98 k-points): 10 s on 16 vCPUs (AMD EPYC).", "r²SCAN single point with band energies (10 atoms, 108 k-points, bands at 5 k-points): 16 s on 4 vCPUs (Intel Xeon).", "r²SCAN+SOC single point with band energies, 4 runs (10 atoms, 4×4×4 k-mesh): from 14 s (bands at 40 k-points) to 24 s (bands at 33 k-points) on 16 vCPUs (AMD EPYC), summing to 73 s.", "BoltzTraP2, band interpolation and Boltzmann transport (10 atoms, 15 bands, 150 irreducible k-points): 9 s on 4 vCPUs (Intel Xeon).", "BoltzTraP2, band interpolation and search for valleys (10 atoms, 15 bands, 150 irreducible k-points): 6 s on 4 vCPUs (Intel Xeon).", "Together these used 26 vCPU-minutes."]}}